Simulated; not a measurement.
{"formula": "ZnB12H12", "space_group": "P-1", "property": "effective masses", "method": {"name": "r²SCAN+rVV10 without spin–orbit coupling or phonons, as the bare bands' conductivity masses, averaged over each edge's carriers at 300 K", "program": "The DFT code and BoltzTraP2 26.3.1", "known_error": "We have no test on bands as narrow as its holes', whose masses depend strongly on the functional, and whose real carriers often hop as small polarons, while in our tests the electrons' masses of 12 semiconductors were 8% off HSE06's."}, "notes": ["A carrier's mass is the harmonic mean over directions.", "The distance to the next band is the least at one k-point, among the states within 0.1 eV of the edge.", "Values are capped at 50 mₑ. A heavier mass is only rough, and the interpolation's noise can make it far too light.", "Coordinates of k are in the reciprocal axes of the conventional cell.", "The remaining notes are on the crystal's structure and ground state.", "The gap in r²SCAN+rVV10 is typically 20 to 30% too narrow, by our tests."], "caution": "Some of these results are doubtful; see the notes after them.", "structure": {"cell": {"a": 6.598, "b": 6.522, "c": 11.512, "alpha": 78.94, "beta": 80.42, "gamma": 69.12}, "sites": [["Zn", "2i", 0.2036, 0.1856, 0.2366], ["B", "2i", 0.063, 0.9649, 0.705], ["B", "2i", 0.0723, 0.8142, 0.8542], ["B", "2i", 0.1468, 0.0563, 0.8183], ["B", "2i", 0.1614, 0.6654, 0.7276], ["B", "2i", 0.288, 0.0569, 0.6697], ["B", "2i", 0.2909, 0.8151, 0.6138], ["B", "2i", 0.3028, 0.8134, 0.9111], ["B", "2i", 0.3053, 0.5718, 0.8552], ["B", "2i", 0.4696, 0.3364, 0.1801], ["B", "2i", 0.4785, 0.186, 0.3292], ["B", "2i", 0.4323, 0.963, 0.7972], ["B", "2i", 0.5528, 0.4279, 0.2935], ["H", "2i", 0.0416, 0.2229, 0.8571], ["H", "2i", 0.0934, 0.1865, 0.081], ["H", "2i", 0.1095, 0.9292, 0.3351], ["H", "2i", 0.0577, 0.561, 0.7032], ["H", "2i", 0.2969, 0.442, 0.1399], ["H", "2i", 0.2841, 0.224, 0.6059], ["H", "2i", 0.3122, 0.1863, 0.3933], ["H", "2i", 0.2856, 0.814, 0.5114], ["H", "2i", 0.4472, 0.5939, 0.3328], ["H", "2i", 0.3093, 0.8127, 0.0135], ["H", "2i", 0.3081, 0.4051, 0.919], ["H", "2i", 0.4643, 0.9325, 0.178]], "relaxed_in": "r²SCAN+rVV10", "starting_structure": "a guess, made by putting other elements into another crystal's structure, and relaxing or resizing it with learned potentials"}, "values": {"electron_mass_mₑ": 0.64, "electron_masses_by_direction_mₑ": {"along a": 0.22, "at 8° from the normal to the ac plane": 18, "normal to the ab plane": "over 50"}, "electron_density_of_states_mass_mₑ": 4.0, "effective_density_of_conduction_states_at_300_K_per_cm3": 2e+20, "conduction_bottom_at": "near k = (0.01, 0.38, 0.13)", "distance_to_the_next_conduction_band_eV": 0.0, "hole_mass_mₑ": 6.0, "hole_masses_by_direction_mₑ": {"at 16° from [1−1−1]": 3.6, "at 15° from the normal to the ac plane": 7.1, "at 15° from a": 12}, "hole_density_of_states_mass_mₑ": 11, "effective_density_of_valence_states_at_300_K_per_cm3": 9.2e+20, "valence_top_at": "near k = (0.28, 0.03, 0.29)", "distance_to_the_next_valence_band_eV": 0.0}, "ground_state": {"method": "r²SCAN+rVV10", "program": "dft", "energy_above_hull_meV_per_atom": 0, "magnetic_order": "none"}, "notes_on_the_results": {"notes": ["Electrons, whose edge lies at a point near k = (0.01, 0.38, 0.13): 0.22 mₑ along a, 17.8 at 8° from the normal to the ac plane and 52 normal to the ab plane, with a harmonic mean of 0.64. Their density-of-states mass, with all bands and valleys, is 3.98 mₑ. At the edge's own wavevector, the next band lies 0.04 eV higher. Among the states within 0.1 eV of the edge, that vertical distance falls to zero.", "HSE06 puts the valence top at Γ, so the holes' masses may differ from these.", "The remaining notes are on the crystal's structure and ground state.", "The crystal's relaxation moved far from the starting structure."]}, "run_times": {"this_property": ["r²SCAN+rVV10 single point with band energies, 6 runs (50 atoms, 24 k-points): from 7 s (bands at 2 k-points) to 53 s (bands at 283 k-points) on 16 vCPUs, summing to 2.4 min.", "BoltzTraP2, band interpolation and Boltzmann transport (50 atoms, 13 bands, 577 irreducible k-points): 7 s on 4 vCPUs (AMD EPYC).", "Together these used 39 vCPU-minutes."]}}